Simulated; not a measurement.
{"solid": "TiF2", "about": "A crystal that was tested as a rival to conductors in their atomic layer deposition. It may be unstable, or no solid at these temperatures. It was relaxed from a database's structure, with no shaking. No other forms were searched, so this needn't be the lowest or the usual one.", "method": "Plane-wave PAW DFT, with no Hubbard U or spin–orbit coupling. rev-vdW-DF2 made the structures, and the other functionals are single points on those. Each energy had a search for lower electronic states, and is extrapolated to no smearing. optB88-vdW is close kin to rev-vdW-DF2, so their agreement shows little, and RPBE has no dispersion, which leaves layered and molecular crystals strained or unbound. Every functional's thermal terms come from rev-vdW-DF2's harmonic phonons (by phonopy), at a fixed volume, with no electronic, magnetic or configurational entropy. Melting, sublimation and other changes of phase are ignored.", "lab_check": "This sort of solid hasn't been checked against measurements here.", "formation_in_eV_an_atom": {"from": "solid Ti and F₂ as an ideal gas at 1 bar", "static_energy": {"rev-vdW-DF2": -2.844, "r²SCAN+rVV10": -3.272, "optB88-vdW": -2.98, "RPBE": -2.592}, "agreement_on_that": "The methods agree on the sign, and range over 0.68 eV an atom, or 23% of their mean.", "enthalpy_at_298_K": {"rev-vdW-DF2": -2.834, "r²SCAN+rVV10": -3.261, "optB88-vdW": -2.97, "RPBE": -2.581}, "free_energy_at_200_°C": {"rev-vdW-DF2": -2.558, "r²SCAN+rVV10": -2.986, "optB88-vdW": -2.694, "RPBE": -2.306}, "free_energy_at_300_°C": {"rev-vdW-DF2": -2.502, "r²SCAN+rVV10": -2.93, "optB88-vdW": -2.638, "RPBE": -2.249}, "free_energy_at_400_°C": {"rev-vdW-DF2": -2.446, "r²SCAN+rVV10": -2.874, "optB88-vdW": -2.582, "RPBE": -2.194}}, "in_rev-vdW-DF2": {"space_group": "Fm-3m (225)", "volume_in_Å³_an_atom": 11.36, "shortest_distances_in_Å": {"F–F": 2.573, "F–Ti": 2.229}, "structure": {"cell": {"a_Å": 3.639, "b_Å": 3.639, "c_Å": 3.639, "alpha": 60.0, "beta": 60.0, "gamma": 60.0}, "fractional_positions": "Ti 0.0000 0.0000 0.0000; F 0.2500 0.2500 0.2500; F 0.7500 0.7500 0.7500"}, "phonons": {"atoms_in_the_supercell": 39, "highest_in_cm⁻¹_with_no_LO–TO_splitting": 422, "zero_point_energy_in_eV_an_atom": 0.051, "entropy_at_298_K_in_J/K_a_mole_of_formula_units": 63.3}}, "Kohn–Sham_gap_in_eV_on_the_k-mesh,_which_can_miss_the_band_edges_or_a_crossing": {"rev-vdW-DF2": 0.45, "r²SCAN+rVV10": 1.21, "optB88-vdW": 0.64, "RPBE": 0.72}, "moments_in_μB": {"rev-vdW-DF2": {"largest_on_an_atom": 1.82, "net_a_formula_unit": 2.0}, "r²SCAN+rVV10": {"largest_on_an_atom": 1.82, "net_a_formula_unit": 2.0}, "optB88-vdW": {"largest_on_an_atom": 1.82, "net_a_formula_unit": 2.0}, "RPBE": {"largest_on_an_atom": 1.83, "net_a_formula_unit": 2.0}}, "doubts": ["Only collinear magnetic orders that fit this cell were searched. Without a U these functionals describe such a salt's open d shells poorly."], "run_times": ["rev-vdW-DF2 relaxation of a crystal, 2 runs (3 atoms): 4 to 7 s each on 16 vCPUs (AMD EPYC).", "rev-vdW-DF2 single point, with a search for lower electronic states, 2 runs (3 atoms): 7 to 8 s each on 16 vCPUs (AMD EPYC).", "r²SCAN+rVV10 single point, with a search for lower electronic states (3 atoms): 6 s on 16 vCPUs (AMD EPYC).", "optB88-vdW single point, with a search for lower electronic states (3 atoms): 5 s on 16 vCPUs (AMD EPYC).", "RPBE single point, with a search for lower electronic states (3 atoms): 8 s on 16 vCPUs (AMD EPYC).", "rev-vdW-DF2 forces for phonopy's finite displacements, in the DFT code (39 atoms): 22 s on 16 vCPUs (AMD EPYC)."]}